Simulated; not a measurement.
{"series": "Diffusion of Y along interfaces of Ru (hcp)", "what_changes": "the liner or cap", "about": "These values are gathered from the members' own records, and the series may have further members that aren't given here. A pair of members is compared in the methods that have both. The methods disagree on it if two put it in opposite orders, each by more than any stated margin, and it's otherwise too close to tell if one is within that margin. Signs are counted likewise. A percentage is null where the mean size is within the margin. Agreement between methods doesn't show that they're right.", "quantities": [{"quantity": "activation energy in the easiest direction, in eV", "methods_and_checks": ["r²SCAN forms and saddles in the DFT code, from a learned potential's search, with the other methods as single points on those structures, scaled to their own lattices. They're at 0 K, with one defect in a small periodic cell. Each activation energy counts from the lowest state in its own cell, so an interface that binds the mover can have a higher one than the crystal and still carry more. H, B, C, N and O were made to travel only as interstitials. Guests weren't tried inside the liner or cap. This sort missed its lab check, of activation energies along wires' interfaces. Differences between liners or caps were off by 0.39 eV, or 128% of their measured size. Real liners and caps are often amorphous, and ours are crystals."], "members": [{"member": "coincidence interface of Ru(0001) with Ti-terminated TiN(111)", "r²SCAN": 3.61, "PBEsol": 3.9, "RPBE": 3.36}, {"member": "coincidence interface of Ru(0001) with β-Si3N4(0001)", "r²SCAN": 4.02, "PBEsol": 4.13, "RPBE": 3.82}], "agreement": {"margin": 0.05, "all methods": {"on_each_member's_sign": {"agree": 2, "disagree": 0}, "on_each_pair's_order": {"agree": 1, "disagree": 0}}, "PBEsol against r²SCAN": {"on_each_member's_sign": {"agree": 2, "disagree": 0}, "on_each_pair's_order": {"agree": 1, "disagree": 0}, "mean_difference": 0.2, "mean_absolute_difference_as_percent_of_the_mean_size": 5.2, "mean_absolute_difference_in_changes_between_members_as_percent_of_their_mean_size": 43.9}, "RPBE against r²SCAN": {"on_each_member's_sign": {"agree": 2, "disagree": 0}, "on_each_pair's_order": {"agree": 1, "disagree": 0}, "mean_difference": -0.225, "mean_absolute_difference_as_percent_of_the_mean_size": 5.9, "mean_absolute_difference_in_changes_between_members_as_percent_of_their_mean_size": 12.2}}}, {"quantity": "segregation energy of the lowest state, in eV (negative where it's bound)", "methods_and_checks": ["r²SCAN forms and saddles in the DFT code, from a learned potential's search, with the other methods as single points on those structures, scaled to their own lattices. They're at 0 K, with one defect in a small periodic cell. Each activation energy counts from the lowest state in its own cell, so an interface that binds the mover can have a higher one than the crystal and still carry more. H, B, C, N and O were made to travel only as interstitials. Guests weren't tried inside the liner or cap. This sort missed its lab check, of activation energies along wires' interfaces. Differences between liners or caps were off by 0.39 eV, or 128% of their measured size. Real liners and caps are often amorphous, and ours are crystals."], "members": [{"member": "coincidence interface of Ru(0001) with Ti-terminated TiN(111)", "r²SCAN": -0.55, "PBEsol": -0.51, "RPBE": -0.49}, {"member": "coincidence interface of Ru(0001) with β-Si3N4(0001)", "r²SCAN": -4.09, "PBEsol": -4.0, "RPBE": -3.73}], "agreement": {"margin": 0.05, "all methods": {"on_each_member's_sign": {"agree": 2, "disagree": 0}, "on_each_pair's_order": {"agree": 1, "disagree": 0}}, "PBEsol against r²SCAN": {"on_each_member's_sign": {"agree": 2, "disagree": 0}, "on_each_pair's_order": {"agree": 1, "disagree": 0}, "mean_difference": 0.065, "mean_absolute_difference_as_percent_of_the_mean_size": 2.8, "mean_absolute_difference_in_changes_between_members_as_percent_of_their_mean_size": 1.4}, "RPBE against r²SCAN": {"on_each_member's_sign": {"agree": 2, "disagree": 0}, "on_each_pair's_order": {"agree": 1, "disagree": 0}, "mean_difference": 0.21, "mean_absolute_difference_as_percent_of_the_mean_size": 9.1, "mean_absolute_difference_in_changes_between_members_as_percent_of_their_mean_size": 8.5}}}, {"quantity": "activation energy in the easiest direction less the perfect crystal's, in eV", "methods_and_checks": ["r²SCAN forms and saddles in the DFT code, from a learned potential's search, with the other methods as single points on those structures, scaled to their own lattices. They're at 0 K, with one defect in a small periodic cell. Each activation energy counts from the lowest state in its own cell, so an interface that binds the mover can have a higher one than the crystal and still carry more. H, B, C, N and O were made to travel only as interstitials. Guests weren't tried inside the liner or cap. This sort missed its lab check, of activation energies along wires' interfaces. Differences between liners or caps were off by 0.39 eV, or 128% of their measured size. Real liners and caps are often amorphous, and ours are crystals."], "members": [{"member": "coincidence interface of Ru(0001) with Ti-terminated TiN(111)", "r²SCAN": -0.71, "PBEsol": -0.7, "RPBE": -0.66}, {"member": "coincidence interface of Ru(0001) with β-Si3N4(0001)", "r²SCAN": -0.3, "PBEsol": -0.46, "RPBE": -0.2}], "agreement": {"margin": 0.05, "all methods": {"on_each_member's_sign": {"agree": 2, "disagree": 0}, "on_each_pair's_order": {"agree": 1, "disagree": 0}}, "PBEsol against r²SCAN": {"on_each_member's_sign": {"agree": 2, "disagree": 0}, "on_each_pair's_order": {"agree": 1, "disagree": 0}, "mean_difference": -0.075, "mean_absolute_difference_as_percent_of_the_mean_size": 16.8, "mean_absolute_difference_in_changes_between_members_as_percent_of_their_mean_size": 41.5}, "RPBE against r²SCAN": {"on_each_member's_sign": {"agree": 2, "disagree": 0}, "on_each_pair's_order": {"agree": 1, "disagree": 0}, "mean_difference": 0.075, "mean_absolute_difference_as_percent_of_the_mean_size": 14.9, "mean_absolute_difference_in_changes_between_members_as_percent_of_their_mean_size": 12.2}}}, {"quantity": "activation energy of that mover's dilute flux in the easiest direction less the perfect crystal's, in eV (with the segregation energy counted)", "methods_and_checks": ["r²SCAN forms and saddles in the DFT code, from a learned potential's search, with the other methods as single points on those structures, scaled to their own lattices. They're at 0 K, with one defect in a small periodic cell. Each activation energy counts from the lowest state in its own cell, so an interface that binds the mover can have a higher one than the crystal and still carry more. H, B, C, N and O were made to travel only as interstitials. Guests weren't tried inside the liner or cap. This sort missed its lab check, of activation energies along wires' interfaces. Differences between liners or caps were off by 0.39 eV, or 128% of their measured size. Real liners and caps are often amorphous, and ours are crystals."], "members": [{"member": "coincidence interface of Ru(0001) with Ti-terminated TiN(111)", "r²SCAN": -1.26, "PBEsol": -1.21, "RPBE": -1.14}, {"member": "coincidence interface of Ru(0001) with β-Si3N4(0001)", "r²SCAN": -4.39, "PBEsol": -4.46, "RPBE": -3.93}], "agreement": {"margin": 0.05, "all methods": {"on_each_member's_sign": {"agree": 2, "disagree": 0}, "on_each_pair's_order": {"agree": 1, "disagree": 0}}, "PBEsol against r²SCAN": {"on_each_member's_sign": {"agree": 2, "disagree": 0}, "on_each_pair's_order": {"agree": 1, "disagree": 0}, "mean_difference": -0.01, "mean_absolute_difference_as_percent_of_the_mean_size": 2.1, "mean_absolute_difference_in_changes_between_members_as_percent_of_their_mean_size": 3.8}, "RPBE against r²SCAN": {"on_each_member's_sign": {"agree": 2, "disagree": 0}, "on_each_pair's_order": {"agree": 1, "disagree": 0}, "mean_difference": 0.29, "mean_absolute_difference_as_percent_of_the_mean_size": 10.3, "mean_absolute_difference_in_changes_between_members_as_percent_of_their_mean_size": 10.9}}}]}